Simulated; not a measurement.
{"formula": "TiW5", "space_group": "Cmmm", "property": "orbital make-up of the electronic states", "method": {"name": "r²SCAN, with Löwdin's projections of the states", "program": "our DFT code", "known_error": "In our tests on 61 crystals, our DFT code and VASP agreed within 0.05 eV on a centre and 1 point on a share nine times in ten, but another choice of orbitals often changes a share by 10 to 60% of itself, and typically moves a centre by 0.1 eV, or by 0.3 for an early metal's d and 0.7 for a metal's p."}, "notes": ["Our DFT code projects the states on free atoms' orbitals, made orthogonal by Löwdin's method, and our own script averages over energy, so counts and shares are approximate.", "A shell's centre is the mean energy of the middle 80% of its filled states, over all its element's atoms, and its marks are the means around their 10% and 90% points. Its count includes its share of the bonds, so a formally empty shell has one too.", "Energies are from the Fermi level, and states are counted down to −17 eV. A shell may have gaps between its marks, so its centre is a mean and needn't be a level. Weight in a distant band can pull a mark far out, and the centre too.", "Densities of states are of both spins, and are converged to about 5%, except beside narrow peaks and in dips. Those at the Fermi level are averaged over about 0.1 eV, so beside a steep edge they take in its tail.", "The rest of the states lies in shells that aren't named, such as most elements' outer s, or in no orbital, as between the atoms. Most metals' empty p shells aren't projected on, so their neighbours' counts and shares take in part of that weight.", "These states are calculated without spin–orbit coupling, which would split W 5d."], "caution": "The crystal's structure or ground state is in some doubt; see the notes after the results.", "values": {"filled_shells": {"Ti 3d": {"electrons_per_atom": 2.9, "centre_eV": -1.73, "lower_mark_eV": -4.3, "upper_mark_eV": -0.4}, "W 5d": {"electrons_per_atom": 5.0, "centre_eV": -2.53, "lower_mark_eV": -4.7, "upper_mark_eV": -0.7}}, "states_at_the_fermi_level_per_eV_per_atom": 0.44, "mean_states_per_eV_per_atom_in_ranges_from_the_fermi_level": {"−1.5 to 0 eV": 1.06, "−0.3 to 0 eV": 0.6, "0 to 0.3 eV": 0.35, "0 to 1.5 eV": 0.42}, "shares_at_the_fermi_level_percent": {"W 5d": 57, "Ti 3d": 21, "the rest": 22}, "states_at_the_fermi_level_per_eV_per_atom_of_its_element": {"Ti 3d": 0.55, "W 5d": 0.3}}, "structure": {"cell": {"a": 4.466, "b": 9.499, "c": 4.468}, "sites": [["Ti", "2a", 0, 0, 0], ["W", "2c", 0.5, 0, 0.5], ["W", "4i", 0, 0.3303, 0], ["W", "4j", 0, 0.1674, 0.5]], "relaxed_in": "r²SCAN", "starting_structure": "a guess, made by putting other elements into another crystal's structure, and relaxing or resizing it with learned potentials"}, "ground_state": {"method": "r²SCAN", "program": "our DFT code", "energy_above_hull_meV_per_atom": 0, "magnetic_order": "none"}, "notes_on_the_results": {"notes": ["Within 1.5 eV of the Fermi level the density of states, per eV and atom and averaged over about 0.1 eV, is highest (1.37) at −1.00 eV. It stays above half of that from −2.93 to −0.23 eV. Within 1.5 eV of the Fermi level it is lowest (0.28) at +0.40 eV.", "The remaining notes are on the crystal's structure and ground state.", "Learned potentials relaxed some other structures of this formula and put them higher, and DFT didn't calculate them, so one may still be lower."]}, "run_times": {"this_property": ["Our DFT code, r²SCAN single point with density of states (6 atoms, 648 k-points, 3,840-point k-mesh for the density of states): 17 s on 16 vCPUs (AMD EPYC)."]}}